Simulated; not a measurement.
{"formula": "SrGa3Al9O19", "space_group": "P6_3/mmc", "property": "orbital make-up of the electronic states", "method": {"name": "r²SCAN, with Löwdin's projections of the states", "program": "our DFT code", "known_error": "In our tests on 61 crystals, our DFT code and VASP agreed within 0.05 eV on a centre and 1 point on a share nine times in ten, but another choice of orbitals often changes a share by 10 to 60% of itself, and typically moves a centre by 0.1 eV, or by 0.3 for an early metal's d and 0.7 for a metal's p."}, "notes": ["Our DFT code projects the states on free atoms' orbitals, made orthogonal by Löwdin's method, and our own script averages over energy, so counts and shares are approximate.", "A shell's centre is the mean energy of the middle 80% of its filled states, over all its element's atoms, and its marks are the means around their 10% and 90% points. Its count includes its share of the bonds, so a formally empty shell has one too.", "What a shell has below the lowest energy that is counted, as in the 2s bands of N, O and F, is left out, so its count can be short.", "Energies are from the valence-band top, and states are counted down to −12 eV, or −17 for Ga 4s. A shell may have gaps between its marks, so its centre is a mean and needn't be a level. Weight in a distant band can pull a mark far out, and the centre too.", "The shares of the highest filled and the lowest empty state are means over any states that are degenerate with them. Those within 0.3 eV can differ, since a flatter band nearby can outweigh that state.", "The empty d shell of Sr is projected on for the shares, and not for the counts.", "The d shell of Sr is wide enough to take in part of the neighbours' states, so its weight in the filled states can be too high.", "The remaining notes are on the crystal's structure and ground state.", "The gap in r²SCAN is typically 20 to 30% too narrow, by our tests."], "caution": "Some of these results are doubtful; see the notes after them.", "values": {"filled_shells": {"Ga 4s": {"electrons_per_atom": 0.5, "centre_eV": -6.49, "lower_mark_eV": -7.9, "upper_mark_eV": -3.8}, "Ga 4p": {"electrons_per_atom": 0.8, "centre_eV": -4.33, "lower_mark_eV": -6.6, "upper_mark_eV": -2.1}, "Al 3p": {"electrons_per_atom": 0.7, "centre_eV": -4.06, "lower_mark_eV": -6.0, "upper_mark_eV": -2.0}, "O 2p": {"electrons_per_atom": 5.1, "centre_eV": -2.98, "lower_mark_eV": -6.0, "upper_mark_eV": -0.8}}, "shares_within_0.3_eV_of_the_valence_band_top_percent": {"O 2p": 96, "Sr 4d": 2, "the rest": 2}, "shares_within_0.3_eV_of_the_conduction_band_bottom_percent": {"Ga 4s": 36, "O 2p": 16, "Al 3p": 6, "Ga 4p": 1, "the rest": 41}, "shares_of_the_highest_filled_state_percent": {"O 2p": 99, "the rest": 1}, "shares_of_the_lowest_empty_state_percent": {"Ga 4s": 37, "O 2p": 11, "Al 3p": 4, "the rest": 47}}, "structure": {"cell": {"a": 5.617, "c": 22.149}, "sites": [["Sr", "2c", "1/3", "2/3", 0.25], ["Ga", "2b", 0, 0, 0.25], ["Ga", "4f", "1/3", "2/3", 0.528], ["Al", "2a", 0, 0, 0], ["Al", "4f", "1/3", "2/3", 0.6901], ["Al", "12k", 0.1682, 0.3364, 0.1093], ["O", "4e", 0, 0, 0.1485], ["O", "4f", "1/3", "2/3", 0.0571], ["O", "6h", 0.8137, 0.6274, 0.25], ["O", "12k", 0.1509, 0.3018, 0.5527], ["O", "12k", 0.4978, 0.9956, 0.1483]], "relaxed_in": "r²SCAN", "starting_structure": "a guess, made by putting other elements into another crystal's structure, and relaxing or resizing it with learned potentials"}, "ground_state": {"method": "r²SCAN", "program": "our DFT code", "energy_above_hull_meV_per_atom": 0, "magnetic_order": "none"}, "notes_on_the_results": {"notes": ["The rest of the states lies in shells that aren't named, such as most elements' outer s, or in no orbital, as between the atoms. At the conduction-band bottom it is so large that the named shells are a poor description. Most metals' empty p shells aren't projected on, so their neighbours' counts and shares take in part of that weight.", "The remaining notes are on the crystal's structure and ground state.", "The crystal's relaxation began in space group P6_3mc with 64 atoms in the primitive cell, and ended within 0.03 Å of the higher symmetry of space group P6_3/mmc."]}, "run_times": {"this_property": ["Our DFT code, r²SCAN single point with density of states, 2 runs (64 atoms, 75 k-points, 432-point k-mesh for the density of states): 2.6 to 2.8 min each on 16 vCPUs.", "Of these, the runs added for the analysis of the shells (methods run: r²SCAN) used 42 vCPU-minutes.", "Of these, the runs added for the analysis of the band edges (methods run: r²SCAN) used 44 vCPU-minutes.", "A calculation may also rest on runs that weren't added for it."]}}